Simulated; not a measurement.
{"property": "nucleation of a metal on a surface: a small cluster, flat against heaped", "metal": "Ta", "atoms": 2, "substrate": "bare rutile TiO₂(110)", "series": ["Ta clusters on bare rutile TiO₂(110), by the number of atoms", "Clusters of 2 atoms on bare rutile TiO₂(110), by the metal", "Clusters of 2 Ta atoms, by the substrate"], "slab": "The slab was cut from the bulk crystal, with 3 trilayers, of which the lowest is held. Its back has split water, which stands in for the crystal below. Its cell has 126 atoms. Binding on this face swings with the number of layers. The slab's highest filled level lies in its lower half, about 0.3 eV inside the upper half's gap.", "method": "Plane-wave PAW DFT, with a dipole correction, a 2×2 k-mesh and 0.03 eV of Gaussian smearing, from which the energies are extrapolated to none. r²SCAN+rVV10 (cutoff 570 eV) chose the structures. PBEsol (510 eV) and rev-vdW-DF2 (510 eV) relaxed those again wherever they give a value, with no wider search. All are on r²SCAN+rVV10's lattice. HSE06+D3(BJ) (510 eV) gives single points on r²SCAN+rVV10's structures. In the DFT code each final energy had a search for lower electronic states with collinear spins, which doesn't try every magnetic order. There is no spin–orbit, zero-point or thermal term, and no vibrations were calculated. The free atom is in each method's lowest state, which needn't be the real atom's.", "search": "The learned potentials PET-MAD-S v1.6.0 and PET-OMat-S v1.0.0 (with D3) and a third one relaxed 350 random, grown and altered starts, and any that split or came within 4.3 Å of its periodic image was dropped. r²SCAN+rVV10 at 450 eV on a 1×1 k-mesh shifted off Γ began to relax 12 of their low structures, and went on with 4, of which 2 had the full settings. A potential also chose some of the relaxations' steps, but every structure here ends on DFT's own forces (at most 0.06 eV/Å, or 0.08 in the other relaxed methods).", "definitions": "A cluster is heaped if an atom sits on top of others, or stands over 1.2 Å above one and clearly further from the slab, so an upright one counts. Any other is called flat, and can be tilted, puckered or even three-dimensional. Either may be a saddle. One under which a bond of the slab has parted counts apart, as reacted. Reactions, alloying and defects weren't searched for. But for their difference, the energies are of the lower of flat and heaped, and a positive binding is a gain.", "known_errors": "This method missed our own marks against measurements. In r²SCAN+rVV10, dimers' binding on metals had a median error of 47% (0.09 eV; always guessing the measured median gives 34%), too strong in 6 of 14, with the right sign in 10 of 11 changes over 0.1 eV. Lone atoms' binding, nearly all on metals, had a median error of 26% (0.53 eV; always guessing the measured median gives 15%), too strong in 21 of 26, with the right sign in 48 of 62 changes over 0.1 eV. Whether the flat cluster of six is the lower gave the observed wetting in 50 of 59 pairs, and wrongly said 'wets' in 9 and 'does not wet' in 0, while guessing that metals alone are wetted gets 50. No nitride, silica or passivated face was among these. A search of twice the effort from another seed, on 25 random pairs of this sort, ended over 0.1 eV lower for 8 of 129 structures and as much higher for 1 (by at most 1.2 eV, or 11% of that one's binding against free atoms). It found 6 forms that the first hadn't, and missed 3. With a denser mesh (and a metal one layer thicker) or a wider sheet, the binding per atom of 12 clusters of four against free atoms moved by at most 0.09 eV (2%). Heaped less flat moved by at most 0.11 eV (10% of its mean size), but for one case whose new search missed the lowest heap, by 2.0 eV.", "doubts": ["Some of these results are doubtful; see the notes after them."], "energies_eV": {"binding per atom, against lone adatoms": {"r²SCAN+rVV10": 0.88, "HSE06+D3(BJ)": 0.87}, "binding of the last atom, against a lone adatom": {"r²SCAN+rVV10": 1.75, "HSE06+D3(BJ)": 1.74}, "energy per atom over the bulk metal": {"r²SCAN+rVV10": 1.92, "PBEsol": 1.85, "rev-vdW-DF2": 1.77}, "binding per atom, against free atoms": {"r²SCAN+rVV10": 6.38, "PBEsol": 7.08, "rev-vdW-DF2": 6.49, "HSE06+D3(BJ)": 6.0}}, "agreement_on_the_sign": {"binding per atom, against lone adatoms": "all 2 methods agree"}, "forms_not_found": {"heaped": "Of the heaped structures that r²SCAN+rVV10 followed, 1 became flat."}, "reacted_over_the_lowest_intact_in_r²SCAN+rVV10_eV": -2.01, "structures_in_r²SCAN+rVV10": {"surface_cell_ang": [[10.97, 0.0], [3.31, 10.46]], "flat": {"shape": "a line", "raised_atoms": 0, "distances_between_neighbours_ang": [3.03], "each_atom's_nearest_in_the_slab_ang": ["O 1.93, O 1.93, O 1.95", "O 1.93, O 1.93, O 1.95"], "heights_over_the_clean_slab's_highest_atom_but_H_ang": [0.54, 0.54], "largest_move_of_a_slab_atom_but_H_ang": 0.49, "bader_charge_e": 3.14, "atoms'_Hirshfeld_moments_muB": [0.0, 0.0], "moment_of_the_cell_muB": -2.6, "work_function_eV": 3.99, "binding_within_the_cluster_lifted_off_and_frozen_eV": 1.98, "binding_of_that_frozen_cluster_to_the_slab_eV": 10.78, "distance_to_its_periodic_image_ang": 9.5, "atoms_from_its_middle_ang": ["Ta -0.90 1.22 0.00", "Ta 0.90 -1.22 0.00"], "nearest_slab_atoms_ang": ["O -0.52 3.07 -0.40", "O 0.51 -3.07 -0.40", "O 2.77 -1.42 -0.40", "O -2.77 1.42 -0.40", "O -0.75 1.03 -1.93", "O 0.76 -1.03 -1.94", "Ti -2.01 2.74 -2.05", "Ti 2.01 -2.74 -2.05", "Ti -1.33 -0.98 -1.97", "Ti 1.33 0.98 -1.97"]}, "reacted": {"shape": "a line", "distances_between_neighbours_ang": [2.8], "each_atom's_nearest_in_the_slab_ang": ["O 1.95, O 1.96, O 2.04, O 2.07", "O 1.91, O 1.95, O 2.05, O 2.08"], "heights_over_the_clean_slab's_highest_atom_but_H_ang": [0.24, 0.57], "slab_bonds_parted": {"O–Ti": 4}, "largest_move_of_a_slab_atom_but_H_ang": 3.25, "bader_charge_e": 3.76, "atoms'_Hirshfeld_moments_muB": [0.0, 0.0], "moment_of_the_cell_muB": -2.5, "work_function_eV": 4.04, "distance_to_its_periodic_image_ang": 8.9, "atoms_from_its_middle_ang": ["Ta -0.42 1.33 -0.17", "Ta 0.42 -1.33 0.17"], "nearest_slab_atoms_ang": ["O 0.04 0.15 1.32", "O 2.28 -1.62 -0.33", "O -2.22 0.99 -0.86", "O 1.03 2.31 -1.22", "O 0.14 -1.37 -1.86", "O -1.24 3.21 -0.42", "O 0.14 -3.32 -0.37", "Ti 1.13 0.28 -2.05", "Ti 1.41 -2.95 -1.96", "Ti -1.83 -0.83 -1.69", "Ti -2.52 2.72 -1.84", "Ti -0.02 4.29 -1.47"]}}, "states_in_HSE06+D3(BJ)": {"flat": {"moment_of_the_cell_muB": -4.0, "work_function_eV": 3.76}, "clean slab": {"band_edges_from_the_vacuum_on_a_2x2_mesh_through_Gamma_eV": [-8.27, -4.88]}}, "lone_adatom": {"binding_against_the_free_atom_eV": {"r²SCAN+rVV10": 5.5, "HSE06+D3(BJ)": 5.13}, "in_r²SCAN+rVV10": {"each_atom's_nearest_in_the_slab_ang": ["O 1.80, O 1.92, O 1.99"], "heights_over_the_clean_slab's_highest_atom_but_H_ang": [0.52], "largest_move_of_a_slab_atom_but_H_ang": 0.69, "bader_charge_e": 1.72, "atoms'_Hirshfeld_moments_muB": [0.9], "moment_of_the_cell_muB": 2.5, "work_function_eV": 4.43}}, "free_atom's_unpaired_electrons": {"r²SCAN+rVV10": 3.0, "PBEsol": 3.0, "rev-vdW-DF2": 3.0, "HSE06+D3(BJ)": 3.0}, "bulk_metal_cohesive_energy_eV": {"r²SCAN+rVV10": 8.3, "PBEsol": 8.93, "rev-vdW-DF2": 8.26}, "clean_slab_in_r²SCAN+rVV10": {"band_edges_from_the_vacuum_on_a_2x2_mesh_through_Gamma_eV": [-7.53, -5.3]}, "notes_on_the_results": {"doubts": ["With 1 and 2 Ta a reacted structure lies lower in r²SCAN+rVV10, so the intact ones that the energies use are only metastable.", "The program questioned the state or energy of the lone adatom in HSE06+D3(BJ) (excitonic_instability, misaligned_moment) and the flat cluster in HSE06+D3(BJ) (excitonic_instability)."]}, "run_times": ["relaxations with a learned potential, and not DFT, 5 runs (127 to 128 atoms): 3 to 53 s each on one shared H100.", "search for a cluster's structures on the learned potential PET-MAD-S v1.6.0, 2 runs (127 to 128 atoms): 703 to 1,017 s each on 8 vCPUs (AMD EPYC).", "search for a cluster's structures on the learned potential PET-OMat-S v1.0.0, 2 runs (127 to 128 atoms): 437 to 800 s each on 8 vCPUs (AMD EPYC, Intel Xeon).", "r²SCAN+rVV10 points of a first look at a cluster, in the DFT code, 10 runs (127 to 128 atoms): 275 to 2,651 s each on 8 vCPUs (AMD EPYC, AMD EPYC 9755, Intel Xeon).", "r²SCAN+rVV10 points of a first look at a cluster (first steps chosen on PET-MAD-S v1.6.0, corrected to them), in the DFT code, 5 runs (127 to 128 atoms): 275 to 1,000 s each on 8 vCPUs (AMD EPYC, Intel Xeon).", "r²SCAN+rVV10 points of a first look at a cluster (first steps chosen on PET-OMat-S v1.0.0, corrected to them), in the DFT code, 7 runs (127 to 128 atoms): 340 to 1,490 s each on 8 vCPUs (AMD EPYC, AMD EPYC 9755, Intel Xeon).", "r²SCAN+rVV10 points that relax a cluster (first steps chosen on PET-OMat-S v1.0.0, corrected to them), in the DFT code, 4 runs (127 to 128 atoms): 346 to 1,891 s each on 8 vCPUs (AMD EPYC 9755, Intel Xeon).", "r²SCAN+rVV10 points that relax a cluster (first steps chosen on PET-MAD-S v1.6.0, corrected to them), in the DFT code (128 atoms): 1,081 s on 8 vCPUs (Intel Xeon).", "r²SCAN+rVV10 points that relax a cluster, with the search for lower states (first steps chosen on PET-OMat-S v1.0.0, corrected to them), in the DFT code, 3 runs (127 to 128 atoms): 1,678 to 4,348 s each on 16 vCPUs (Intel Xeon).", "PBEsol points that relax a cluster, with the search for lower states (first steps chosen on PET-OMat-S v1.0.0, corrected to them), in the DFT code (128 atoms): 1,552 s on 16 vCPUs (Intel Xeon).", "rev-vdW-DF2 points that relax a cluster, with the search for lower states (first steps chosen on PET-OMat-S v1.0.0, corrected to them), in the DFT code (128 atoms): 972 s on 16 vCPUs (AMD EPYC).", "HSE06+D3(BJ) single point of a cluster on its slab, with the search for lower states, in the DFT code, 2 runs (127 to 128 atoms): 214 to 269 s each on one H100.", "r²SCAN+rVV10 single points of a cluster lifted off its slab, with the search for lower states, in the DFT code (2 atoms): 180 s on 8 vCPUs (AMD EPYC).", "r²SCAN+rVV10 relaxation of a clean slab (126 atoms): 274 s on 16 vCPUs (AMD EPYC).", "test of whether clusters break a slab's bonds, on the learned potential PET-MAD-S v1.6.0 (130 atoms): 365 s on 4 vCPUs (Intel Xeon).", "test of whether clusters break a slab's bonds, on the learned potential PET-OMat-S v1.0.0 (130 atoms): 306 s on 4 vCPUs (Intel Xeon).", "drawing of a cluster's random starts, 14 runs (127 to 132 atoms): 3 to 6 s each on 4 vCPUs (AMD EPYC, Intel Xeon).", "r²SCAN+rVV10 points that relax a cluster, in the DFT code, 2 runs (127 atoms): 799 to 1,570 s each on 8 vCPUs (AMD EPYC 9755, Intel Xeon).", "r²SCAN+rVV10 points that relax a cluster, with the search for lower states, in the DFT code, 2 runs (127 atoms): 873 to 1,006 s each on 16 vCPUs (AMD EPYC).", "PBEsol relaxation of a clean slab, 2 runs (126 atoms): 44 to 120 s each on 16 vCPUs (AMD EPYC).", "PBEsol points that relax a cluster, with the search for lower states, in the DFT code, 3 runs (127 atoms): 837 to 1,914 s each on 16 vCPUs (AMD EPYC, Intel Xeon).", "rev-vdW-DF2 relaxation of a clean slab, 2 runs (126 atoms): 45 to 141 s each on 16 vCPUs (AMD EPYC).", "rev-vdW-DF2 points that relax a cluster, with the search for lower states, in the DFT code, 3 runs (127 atoms): 811 to 1,001 s each on 16 vCPUs (AMD EPYC).", "r²SCAN+rVV10 single point of a clean slab, with the search for lower states, in the DFT code (126 atoms): 204 s on 16 vCPUs (AMD EPYC).", "r²SCAN+rVV10 states of a free atom in the DFT code (1 atoms): 64 s on 8 vCPUs (AMD EPYC).", "r²SCAN+rVV10 relaxation of a bulk metal in the DFT code (1 atoms): 18 s on 8 vCPUs (AMD EPYC).", "r²SCAN+rVV10 single point of a clean slab, for its band edges, in the DFT code (126 atoms): 11 s on one H200.", "PBEsol single point of a clean slab, with the search for lower states, in the DFT code (126 atoms): 107 s on 16 vCPUs (AMD EPYC).", "PBEsol states of a free atom in the DFT code (1 atoms): 22 s on 8 vCPUs (AMD EPYC).", "PBEsol relaxation of a bulk metal in the DFT code (1 atoms): 12 s on 8 vCPUs (AMD EPYC).", "rev-vdW-DF2 single point of a clean slab, with the search for lower states, in the DFT code (126 atoms): 108 s on 16 vCPUs (AMD EPYC).", "rev-vdW-DF2 states of a free atom in the DFT code (1 atoms): 44 s on 8 vCPUs (AMD EPYC).", "rev-vdW-DF2 relaxation of a bulk metal in the DFT code (1 atoms): 13 s on 8 vCPUs (AMD EPYC).", "HSE06+D3(BJ) single point of a clean slab, with the search for lower states, in the DFT code (126 atoms): 60 s on one H200.", "HSE06+D3(BJ) states of a free atom in the DFT code (1 atoms): 63 s on 8 vCPUs (AMD EPYC).", "HSE06+D3(BJ) single point of a clean slab, for its band edges, in the DFT code (126 atoms): 9 s on one H200."]}